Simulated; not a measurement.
{"material": "P4₂/nmc ZrO₂(100) on F-43m InSb(110)", "family": "junctions of semiconductors and insulators", "design": {"substrate": "InSb", "film": "ZrO2 P4_2/nmc", "fit": 1}, "method": "One abrupt interface between two stoichiometric slabs in vacuum, at 0 K, with the film strained to the substrate. Indices are on the axes of each space group's standard setting. Each crystal was relaxed beforehand in r²SCAN+rVV10 in VASP. The learned potential PET-MAD ranked its faces and endings, and with D3 chose the arrangement, and but for magnetic metals and some other magnets set the film's thinning and inner displacements and each slab's far face, which DFT holds as they are. r²SCAN+rVV10 in our DFT code (PAW, 480 eV, dipole correction) relaxed up to 6 Å on each side of the interface, and the same atoms of each slab alone, for up to three pairs of endings. The values are those of the pair with the highest work of separation less the cost of its two cuts, which is the potential's less what the bare slabs gain in DFT. Band edges are those of the unstrained bulk crystals in HSE06, plus any spin–orbit shift from r²SCAN in VASP, lined up by the atoms' potentials in each slab's middle, and followed to the interface along any field there.", "check_against_measurements": {"summary": "The valence offsets were compared with published measurements on 103 pairs, whatever face was measured, and the conduction offsets on 40, many of them derived from measured gaps. They were 0.91 and 0.93 eV off (root mean square). Half of the valence offsets were within 0.38 eV, but 19 missed by over 1 eV, and the worst by 3.9 eV. Sorted afterwards, those with a face that is said to be made neutral by a partly filled plane, or with a warning of a field, did no better than predicting no change, and those with a gap of over 6 eV were about 1.2 eV off. The work and the dipole are unchecked. About a fifth of the library was added after this comparison: most of its magnets, ordered alloys and semimetals, every crystal of over 24 atoms, and those with Pr, Nd or a noble gas.", "properties": {"valence offset": {"bar": "missed, with a mean error in a change of 0.92 eV, against a bar of 0.35 and 1.76 for predicting no change", "least_change_taken_as_resolved": "0.95 eV"}, "conduction offset": {"bar": "missed, with a mean error in a change of 0.70 eV, against a bar of 0.35 and 1.42 for predicting no change", "least_change_taken_as_resolved": "0.95 eV"}}}, "known_limit": "Our DFT code often warns that a k-mesh, which is shifted off Γ, lacks the crystal's symmetry. For 107 bulk crystals with that warning, the HSE06 gaps were within 0.1 eV of VASP's. Its effect on the slabs is untested.", "warnings": ["Nothing tests how far the two crystals would react in time, or whether this interface could be grown. Other faces, endings or oxygen contents can give very different values."], "caution": "Some of these results are doubtful; see the notes after them.", "substrate": {"formula": "InSb", "space_group": "F-43m", "lattice_lengths_A": [6.528, 6.528, 6.528], "face": "(110)", "cells_in_the_ending": 1, "outer_planes_before_relaxing": "InSb, InSb at 2.3 Å", "on_the_relaxed_bare_face": "each element's outermost atom lies at a depth of 0.0 Å for Sb and 0.8 Å for In", "hse06_gap_eV": 0.09, "r2scan_rvv10_gap_without_spin_orbit_coupling_eV": 0.09, "spin_orbit_coupling_included": true, "bare_ionisation_energy_eV": 4.61, "bare_electron_affinity_eV": 4.52}, "film": {"formula": "ZrO2", "space_group": "P4_2/nmc", "lattice_lengths_A": [3.596, 3.596, 5.201], "face": "(100)", "cells_in_the_ending": 1, "outer_planes_before_relaxing": "ZrO₂, ZrO₂ at 1.8 Å", "on_the_relaxed_bare_face": "each element's outermost atom lies at a depth of 0.0 Å for O and 0.3 Å for Zr", "note": "The lattice lengths are the unstrained crystal's, and the bare levels the strained film's.", "hse06_gap_eV": 5.69, "r2scan_rvv10_gap_without_spin_orbit_coupling_eV": 4.58, "spin_orbit_coupling_included": true, "bare_ionisation_energy_eV": 6.88, "bare_electron_affinity_eV": 1.19}, "fit": "3 cells of ZrO₂(100) on 2 of InSb(110), with [011] along [001], in 60.3 Å² and 139 atoms; the film is strained by +4.8% and +2.5% in the plane and −2.8% along its normal", "values": {"valence_offset_eV": -3.53, "conduction_offset_eV": 2.08, "work_of_separation_J_per_m2": 0.74, "shortest_distance_across_A": 2.19, "interface_dipole_eV": -1.25, "alignment": "straddling (type I), with the lower conduction edge in InSb and the higher valence edge in InSb"}, "standard_errors": {}, "definitions": {"valence_offset_eV": "The film's valence edge less the substrate's.", "conduction_offset_eV": "The film's conduction edge less the substrate's.", "work_of_separation_J_per_m2": "The energy to part the interface into two relaxed slabs, with the film still strained.", "shortest_distance_across_A": "The shortest distance between an atom of the substrate and one of the film.", "interface_dipole_eV": "How far joining raises the film's levels against the substrate's, from where a common vacuum level puts them."}, "search": ["the learned potential PET-MAD, with D3's dispersion, relaxed 32 placings, and has a work of separation of 0.75 J/m² for this one", "InSb ends, before relaxing and in one cell of its face, in InSb, InSb at 2.3 Å", "ZrO₂ ends, before relaxing and in one cell of its face, in ZrO₂, ZrO₂ at 1.8 Å"], "other_endings": [], "bonding": "shortest distance across 2.19 Å (O–In, the film's atom first); contacts within 1.17 times their covalent radii and 0.7 Å of both atoms' shortest: O–In 3.3 per nm² at 2.19–2.26 Å, Zr–Sb 3.3 per nm² at 2.99–3.13 Å", "structure": {"cell_A": [[0.0, 6.528, 0.0], [-9.231, 0.0, 0.0], [0.0, 0.0, 56.0]], "symbols": "In Sb In Sb In Sb In Sb In Sb In Sb In Sb In Sb In Sb In Sb In Sb In Sb In Sb In Sb In Sb In Sb In Sb In Sb In Sb In Sb Zr O O Zr O O Zr O O Zr O O Zr O O Zr O O Zr O O Zr O O Zr O O Zr O O Zr O O Zr O O Zr O O Zr O O Zr O O Zr O O Zr O O Zr O O Zr O O Zr O O Zr O O Zr O O Zr O O Zr O O Zr O O Zr O O Zr O O Zr O O Zr O O Zr O O Zr O O Zr O O Zr O O", "substrate_atoms": 40, "positions_from_the_learned_potential_A": [[-2.31, 3.73, 8.33], [-4.62, 5.1, 7.52], [-4.61, 6.47, 10.02], [-2.3, 1.58, 10.11], [-2.31, 3.26, 12.39], [-4.62, 4.9, 12.39], [-4.62, 0.0, 14.69], [-2.31, 1.63, 14.69], [-2.31, 3.26, 17.0], [-4.62, 4.9, 17.0], [-4.62, 0.0, 19.31], [-2.31, 1.63, 19.31], [-2.31, 3.26, 21.62], [-4.62, 4.9, 21.62], [-4.62, 0.0, 23.92], [-2.31, 1.63, 23.92], [-2.38, 3.26, 26.21], [-4.62, 4.98, 26.33], [-4.53, 0.43, 28.48], [-2.22, 1.96, 28.7], [-6.93, 3.73, 8.33], [-9.23, 5.1, 7.52], [-9.22, 6.47, 10.02], [-6.92, 1.58, 10.11], [-6.92, 3.26, 12.39], [0.0, 4.9, 12.39], [0.0, 0.0, 14.69], [-6.92, 1.63, 14.69], [-6.92, 3.26, 17.0], [0.0, 4.9, 17.0], [0.0, 0.0, 19.31], [-6.92, 1.63, 19.31], [-6.92, 3.26, 21.62], [0.0, 4.9, 21.62], [0.0, 0.0, 23.92], [-6.92, 1.63, 23.92], [-6.91, 3.34, 26.17], [-0.05, 4.84, 26.16], [-0.02, 0.09, 28.32], [-7.02, 1.7, 28.39], [-1.8, 0.28, 48.19], [-3.92, 0.07, 48.48], [-2.42, 4.65, 48.48], [-4.79, 1.33, 46.99], [-2.6, 1.47, 46.74], [-0.97, 5.81, 46.69], [-1.57, 6.51, 44.81], [-3.58, 6.13, 44.79], [-2.0, 4.01, 44.97], [-4.53, 0.98, 43.18], [-2.43, 1.27, 43.18], [-0.89, 5.61, 43.18], [-1.5, 6.48, 41.44], [-3.6, 6.19, 41.44], [-2.06, 4.02, 41.44], [-4.53, 0.98, 39.69], [-2.43, 1.27, 39.69], [-0.89, 5.61, 39.69], [-1.5, 6.48, 37.94], [-3.6, 6.19, 37.94], [-2.06, 4.02, 37.94], [-4.53, 0.98, 36.2], [-2.43, 1.27, 36.19], [-0.89, 5.61, 36.19], [-1.55, 6.47, 34.54], [-3.55, 6.19, 34.63], [-1.89, 4.1, 34.39], [-4.76, 1.2, 32.49], [-2.66, 1.24, 32.46], [-0.79, 5.98, 32.71], [-1.82, 6.44, 31.01], [-4.13, 6.32, 30.58], [-2.47, 4.47, 31.27], [-4.87, 4.63, 48.19], [-7.0, 4.42, 48.48], [-5.5, 2.47, 48.48], [-7.87, 5.69, 46.99], [-5.68, 5.82, 46.74], [-4.05, 3.63, 46.69], [-4.65, 4.33, 44.81], [-6.66, 3.95, 44.79], [-5.08, 1.83, 44.97], [-7.61, 5.33, 43.18], [-5.51, 5.62, 43.18], [-3.96, 3.44, 43.18], [-4.58, 4.31, 41.44], [-6.67, 4.01, 41.44], [-5.14, 1.85, 41.44], [-7.61, 5.33, 39.69], [-5.51, 5.62, 39.69], [-3.96, 3.44, 39.69], [-4.58, 4.31, 37.94], [-6.67, 4.01, 37.94], [-5.14, 1.85, 37.94], [-7.61, 5.33, 36.2], [-5.51, 5.62, 36.19], [-3.96, 3.44, 36.19], [-4.65, 4.44, 34.57], [-6.62, 3.88, 34.65], [-5.37, 1.58, 34.37], [-8.0, 5.7, 32.37], [-5.43, 5.67, 32.81], [-4.03, 3.35, 32.94], [-4.74, 4.44, 31.34], [-6.86, 4.58, 30.97], [-5.45, 2.45, 31.05], [-7.95, 2.46, 48.19], [-0.85, 2.25, 48.48], [-8.58, 0.3, 48.48], [-1.71, 3.51, 46.99], [-8.75, 3.64, 46.74], [-7.13, 1.45, 46.69], [-7.72, 2.16, 44.81], [-0.51, 1.78, 44.79], [-8.16, 6.18, 44.97], [-1.46, 3.15, 43.18], [-8.59, 3.45, 43.18], [-7.04, 1.26, 43.18], [-7.65, 2.13, 41.44], [-0.52, 1.84, 41.44], [-8.22, 6.2, 41.44], [-1.46, 3.15, 39.69], [-8.59, 3.45, 39.69], [-7.04, 1.26, 39.69], [-7.65, 2.13, 37.94], [-0.52, 1.84, 37.94], [-8.22, 6.2, 37.94], [-1.46, 3.15, 36.2], [-8.59, 3.45, 36.19], [-7.04, 1.26, 36.19], [-7.65, 2.1, 34.5], [-0.57, 1.82, 34.38], [-8.07, 6.21, 34.4], [-1.57, 3.1, 32.6], [-8.61, 3.72, 32.75], [-7.25, 1.24, 32.47], [-7.72, 2.69, 31.13], [-0.45, 2.05, 31.16], [-9.2, 5.9, 30.37]], "relaxed_positions_A": [[-2.31, 3.73, 8.33], [-4.62, 5.1, 7.52], [-4.61, 6.47, 10.02], [-2.3, 1.58, 10.11], [-2.31, 3.26, 12.39], [-4.62, 4.9, 12.39], [-4.62, 0.0, 14.69], [-2.31, 1.63, 14.69], [-2.31, 3.26, 17.0], [-4.62, 4.9, 17.0], [-4.62, 0.0, 19.31], [-2.31, 1.63, 19.31], [-2.31, 3.26, 21.62], [-4.62, 4.9, 21.62], [-4.62, 0.0, 23.92], [-2.31, 1.63, 23.92], [-2.39, 3.26, 26.19], [-4.62, 4.99, 26.37], [-4.56, 0.48, 28.5], [-2.2, 1.94, 28.65], [-6.93, 3.73, 8.33], [-9.23, 5.1, 7.52], [-9.22, 6.47, 10.02], [-6.92, 1.58, 10.11], [-6.92, 3.26, 12.39], [0.0, 4.9, 12.39], [0.0, 0.0, 14.69], [-6.92, 1.63, 14.69], [-6.92, 3.26, 17.0], [0.0, 4.9, 17.0], [0.0, 0.0, 19.31], [-6.92, 1.63, 19.31], [-6.92, 3.26, 21.62], [0.0, 4.9, 21.62], [0.0, 0.0, 23.92], [-6.92, 1.63, 23.92], [-6.9, 3.35, 26.15], [-0.05, 4.83, 26.17], [-0.0, 0.06, 28.33], [-7.06, 1.74, 28.41], [-1.79, 0.31, 48.2], [-3.91, 0.11, 48.5], [-2.41, 4.68, 48.49], [-4.78, 1.37, 47.0], [-2.59, 1.5, 46.75], [-0.96, 5.84, 46.7], [-1.56, 6.54, 44.83], [-3.58, 6.16, 44.8], [-1.99, 4.04, 44.99], [-4.52, 1.01, 43.2], [-2.42, 1.31, 43.2], [-0.88, 5.65, 43.2], [-1.49, 6.52, 41.45], [-3.59, 6.22, 41.45], [-2.05, 4.06, 41.45], [-4.52, 1.01, 39.7], [-2.42, 1.31, 39.7], [-0.88, 5.65, 39.7], [-1.49, 6.52, 37.96], [-3.59, 6.22, 37.96], [-2.05, 4.06, 37.96], [-4.52, 1.01, 36.21], [-2.42, 1.31, 36.21], [-0.88, 5.65, 36.21], [-1.55, 6.51, 34.56], [-3.54, 6.2, 34.67], [-1.89, 4.12, 34.42], [-4.76, 1.25, 32.49], [-2.65, 1.28, 32.54], [-0.78, 6.02, 32.75], [-1.79, 6.51, 31.06], [-4.11, 6.4, 30.63], [-2.44, 4.52, 31.28], [-4.86, 4.67, 48.2], [-6.99, 4.46, 48.5], [-5.49, 2.51, 48.49], [-7.86, 5.72, 47.0], [-5.67, 5.85, 46.75], [-4.04, 3.66, 46.7], [-4.64, 4.37, 44.83], [-6.65, 3.99, 44.8], [-5.07, 1.87, 44.99], [-7.6, 5.36, 43.2], [-5.5, 5.66, 43.2], [-3.95, 3.47, 43.2], [-4.57, 4.34, 41.45], [-6.66, 4.05, 41.45], [-5.13, 1.88, 41.45], [-7.6, 5.36, 39.7], [-5.5, 5.66, 39.7], [-3.95, 3.47, 39.7], [-4.57, 4.34, 37.96], [-6.66, 4.05, 37.96], [-5.13, 1.88, 37.96], [-7.6, 5.36, 36.21], [-5.5, 5.66, 36.21], [-3.95, 3.47, 36.21], [-4.65, 4.46, 34.57], [-6.61, 3.91, 34.67], [-5.33, 1.63, 34.39], [-7.99, 5.74, 32.38], [-5.4, 5.71, 32.84], [-4.02, 3.39, 32.92], [-4.71, 4.5, 31.35], [-6.85, 4.63, 31.0], [-5.47, 2.51, 31.06], [-7.94, 2.49, 48.2], [-0.84, 2.28, 48.5], [-8.57, 0.33, 48.49], [-1.7, 3.54, 47.0], [-8.74, 3.68, 46.75], [-7.12, 1.49, 46.7], [-7.72, 2.19, 44.83], [-0.5, 1.81, 44.8], [-8.15, 6.22, 44.99], [-1.45, 3.19, 43.2], [-8.58, 3.48, 43.2], [-7.03, 1.3, 43.2], [-7.64, 2.16, 41.45], [-0.51, 1.87, 41.45], [-8.21, 6.23, 41.45], [-1.45, 3.19, 39.7], [-8.58, 3.48, 39.7], [-7.03, 1.3, 39.7], [-7.64, 2.16, 37.96], [-0.51, 1.87, 37.96], [-8.21, 6.23, 37.96], [-1.45, 3.19, 36.21], [-8.58, 3.48, 36.21], [-7.03, 1.3, 36.21], [-7.65, 2.13, 34.51], [-0.55, 1.86, 34.43], [-8.05, 6.25, 34.42], [-1.56, 3.16, 32.61], [-8.6, 3.75, 32.78], [-7.23, 1.27, 32.48], [-7.7, 2.74, 31.15], [-0.45, 2.07, 31.22], [-9.17, 5.95, 30.42]], "largest_force_eV_per_A": 0.043}, "notes_on_the_results": {"warnings": ["r²SCAN inverts InSb's bands, at least with spin–orbit coupling, so its shifts are those of its p and s levels at Γ, which were told apart once beforehand. Its edges are less sure for that."]}, "run_times": ["structure search with the learned potential PET-MAD and D3 (139 atoms): 491 s on 16 vCPUs (AMD EPYC).", "r²SCAN+rVV10 potentials and edges of a bulk crystal in our DFT code, 2 runs (2 to 6 atoms): 4 to 5 s each on 16 vCPUs (AMD EPYC).", "HSE06 band edges of a bulk crystal in our DFT code, 2 runs (2 to 6 atoms): 6 s each on 16 vCPUs (AMD EPYC).", "r²SCAN+rVV10 relaxation of a slab in our DFT code, 3 runs (40 to 139 atoms): 44 to 553 s each on 16 vCPUs (AMD EPYC, Intel Xeon).", "r²SCAN+rVV10 single point of a slab in our DFT code, 3 runs (40 to 139 atoms): 29 to 105 s each on 16 vCPUs (AMD EPYC, Intel Xeon)."]}